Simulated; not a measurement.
{"material": "R-3m HgIn(01-12) on P6₃/mmc MoSe₂(0001)", "family": "metals on semiconductors and insulators", "design": {"substrate": "MoSe2", "film": "HgIn", "fit": 1}, "method": "One abrupt interface between two stoichiometric slabs in vacuum, at 0 K, with the film strained to the substrate. Indices are on the axes of each space group's standard setting. Each crystal was relaxed beforehand in r²SCAN+rVV10 in VASP. The learned potential PET-MAD ranked its faces and endings, and with D3 chose the arrangement, and but for magnetic metals and some other magnets set the film's thinning and inner displacements and each slab's far face, which DFT holds as they are. r²SCAN+rVV10 in our DFT code (PAW, 480 eV, dipole correction) relaxed up to 6 Å on each side of the interface, and the same atoms of each slab alone, for up to three pairs of endings. The values are those of the pair with the highest work of separation less the cost of its two cuts, which is the potential's less what the bare slabs gain in DFT. Band edges are those of the unstrained bulk crystals in HSE06, plus any spin–orbit shift from r²SCAN in VASP, lined up by the atoms' potentials in each slab's middle, and followed to the interface along any field there.", "check_against_measurements": {"summary": "The barriers were compared with published measurements on 249 pairs, whatever face was measured and with a pair's two barriers related by its measured gap, and were 0.45 eV off for electrons and 0.53 for holes (root mean square), with the largest misses on wide gaps. Their differences between two substrates under one metal beat predicting none, though for electrons only narrowly without the gaps of over 5 eV, but those between two metals on one substrate didn't: they were 0.44 eV off against 0.38, though 70% of those measured at 0.2 eV or more had the right sign. The works were compared with those of 62 pairs, mostly from liquid drops on ceramics or glass and then raised by 28% (the median by which the solid metals' calculated surface energies exceed their liquids' measured surface tensions), and were 0.76 J/m² too high on average, most of all on nitrides, SiC and diamond, and their differences were worse than predicting none (1.04 against 0.54 J/m²). The dipole is unchecked. Where two metals' barriers were calculated to differ by 0.65 eV or more, the measured difference was typically a third of that, so a ranking of metals is the calculation's, and may not hold in real contacts. The 25 electron barriers that were calculated at 0.6 eV or less, with 1.5 eV or more for holes, were 0.5 eV too low on average. About a fifth of the library was added after this comparison: most of its magnets, ordered alloys and semimetals, every crystal of over 24 atoms, and those with Pr, Nd or a noble gas. Eleven electron barriers with those metals, seven of them Cr's, were then 0.77 eV off, or 0.43 without Cr on BN, which was 2.2 eV too low. Three more were stopped unfinished.", "properties": {"electron barrier": {"bar": "missed, with an error in a change of substrate of 0.63 eV, against a bar of 0.40 and 1.31 for predicting no change", "least_change_taken_as_resolved": "0.65 eV"}, "hole barrier": {"bar": "missed, with an error in a change of substrate of 0.80 eV, against a bar of 0.40 and 1.71 for predicting no change", "least_change_taken_as_resolved": "0.8 eV"}}, "failed": {"a barrier's change between two metals on one substrate": "an error of 0.44 eV, against a bar of 0.40 and 0.38 for predicting no change", "work of separation": "an error in a change of 1.04 J/m², against a bar of 0.45 and 0.54 for predicting no change"}}, "known_limit": "Against measurements of liquid metals on crystals with a gap, this method's works of separation did worse than predicting no change. They are those of ideal, clean faces, and can be many times the measured ones, above all on diamond, SiC and nitrides.", "warnings": ["Nothing tests how far the two crystals would react in time, or whether this interface could be grown. Other faces, endings or oxygen contents can give very different values."], "substrate": {"formula": "MoSe2", "space_group": "P6_3/mmc", "lattice_lengths_A": [3.31, 3.31, 13.126], "face": "(0001)", "cells_in_the_ending": 1, "outer_planes_before_relaxing": "Se, Mo at 1.7 Å", "on_the_relaxed_bare_face": "each element's outermost atom lies at a depth of 0.0 Å for Se and 1.7 Å for Mo", "hse06_gap_eV": 1.4, "r2scan_rvv10_gap_without_spin_orbit_coupling_eV": 1.0, "spin_orbit_coupling_included": true, "bare_ionisation_energy_eV": 5.4, "bare_electron_affinity_eV": 4.0}, "film": {"formula": "HgIn", "space_group": "R-3m", "lattice_lengths_A": [3.67, 3.67, 12.975], "face": "(01-12)", "cells_in_the_ending": 1, "outer_planes_before_relaxing": "HgIn, HgIn at 2.9 Å", "on_the_relaxed_bare_face": "each element's outermost atom lies at a depth of 0.0 Å for Hg and 0.2 Å for In", "note": "The lattice lengths are the unstrained crystal's, and the bare levels the strained film's.", "bare_work_function_eV": 4.06}, "fit": "5 cells of HgIn(01-12) on 9 of MoSe₂(0001), with [4-3-11] along [5-4-10], in 85.4 Å² and 158 atoms; the film is strained by +0.5% and −3.9% in the plane and +2.1% along its normal", "values": {"electron_barrier_eV": 0.32, "hole_barrier_eV": 1.08, "work_of_separation_J_per_m2": 0.46, "shortest_distance_across_A": 3.27, "interface_dipole_eV": -0.26}, "standard_errors": {}, "definitions": {"electron_barrier_eV": "The substrate's conduction edge less the Fermi level.", "hole_barrier_eV": "The Fermi level less the substrate's valence edge.", "work_of_separation_J_per_m2": "The energy to part the interface into two relaxed slabs, with the film still strained.", "shortest_distance_across_A": "The shortest distance between an atom of the substrate and one of the film.", "interface_dipole_eV": "How far joining raises the film's levels against the substrate's, from where a common vacuum level puts them."}, "search": ["the learned potential PET-MAD, with D3's dispersion, relaxed 32 placings, and has a work of separation of 0.49 J/m² for this one", "MoSe₂ ends, before relaxing and in one cell of its face, in Se, Mo at 1.7 Å", "HgIn ends, before relaxing and in one cell of its face, in HgIn, HgIn at 2.9 Å"], "other_endings": [], "bonding": "shortest distance across 3.27 Å (Hg–Se, the film's atom first); contacts within 1.17 times their covalent radii and 0.7 Å of both atoms' shortest: none", "structure": {"cell_A": [[-1.655, 8.6, 0.0], [-9.93, 0.0, 0.0], [0.0, 0.0, 51.2]], "symbols": "Se Mo Se Se Mo Se Se Mo Se Se Mo Se Se Mo Se Se Mo Se Se Mo Se Se Mo Se Se Mo Se Se Mo Se Se Mo Se Se Mo Se Se Mo Se Se Mo Se Se Mo Se Se Mo Se Se Mo Se Se Mo Se Se Mo Se Se Mo Se Se Mo Se Se Mo Se Se Mo Se Se Mo Se Se Mo Se Se Mo Se Se Mo Se Se Mo Se Se Mo Se Se Mo Se Se Mo Se Se Mo Se Se Mo Se Se Mo Se Se Mo Se Se Mo Se Hg In Hg In Hg In Hg In Hg In Hg In Hg In Hg In Hg In Hg In Hg In Hg In Hg In Hg In Hg In Hg In Hg In Hg In Hg In Hg In Hg In Hg In Hg In Hg In Hg In", "substrate_atoms": 108, "positions_from_the_learned_potential_A": [[-4.96, 0.96, 6.62], [-6.62, 1.91, 8.27], [-4.96, 0.95, 9.92], [-6.62, 1.91, 13.21], [-4.96, 0.96, 14.87], [-6.62, 1.91, 16.52], [-4.96, 0.96, 19.77], [-6.62, 1.91, 21.43], [-4.96, 0.96, 23.09], [-6.62, 1.92, 26.3], [-4.96, 0.97, 27.95], [-6.61, 1.91, 29.61], [-6.62, 3.82, 6.62], [-8.27, 4.78, 8.27], [-6.62, 3.82, 9.92], [-8.27, 4.78, 13.21], [-6.62, 3.82, 14.87], [-8.27, 4.78, 16.52], [-6.62, 3.82, 19.77], [-8.27, 4.78, 21.43], [-6.62, 3.82, 23.09], [-8.27, 4.78, 26.29], [-6.62, 3.83, 27.95], [-8.27, 4.79, 29.6], [-8.27, 6.69, 6.62], [-9.93, 7.64, 8.27], [-8.27, 6.69, 9.92], [-9.93, 7.64, 13.21], [-8.27, 6.69, 14.87], [-9.93, 7.64, 16.52], [-8.27, 6.69, 19.77], [-9.93, 7.64, 21.43], [-8.27, 6.69, 23.09], [-9.93, 7.65, 26.3], [-8.27, 6.7, 27.95], [-9.92, 7.65, 29.6], [-1.65, 0.96, 6.62], [-3.31, 1.91, 8.27], [-1.65, 0.95, 9.92], [-3.31, 1.91, 13.21], [-1.66, 0.96, 14.87], [-3.31, 1.91, 16.52], [-1.66, 0.96, 19.77], [-3.31, 1.91, 21.43], [-1.66, 0.96, 23.09], [-3.3, 1.92, 26.3], [-1.65, 0.96, 27.95], [-3.3, 1.92, 29.59], [-3.31, 3.82, 6.62], [-4.96, 4.78, 8.27], [-3.31, 3.82, 9.92], [-4.96, 4.78, 13.21], [-3.31, 3.82, 14.87], [-4.96, 4.78, 16.52], [-3.31, 3.82, 19.77], [-4.96, 4.78, 21.43], [-3.31, 3.82, 23.09], [-4.97, 4.78, 26.3], [-3.31, 3.83, 27.95], [-4.96, 4.78, 29.6], [-4.96, 6.69, 6.62], [-6.62, 7.64, 8.27], [-4.96, 6.69, 9.92], [-6.62, 7.64, 13.21], [-4.96, 6.69, 14.87], [-6.62, 7.64, 16.52], [-4.96, 6.69, 19.77], [-6.62, 7.64, 21.43], [-4.96, 6.69, 23.09], [-6.62, 7.65, 26.29], [-4.96, 6.7, 27.95], [-6.62, 7.66, 29.6], [-8.27, 0.96, 6.62], [-9.93, 1.91, 8.27], [-8.27, 0.95, 9.92], [-9.93, 1.91, 13.21], [-8.27, 0.96, 14.87], [-9.93, 1.91, 16.52], [-8.27, 0.96, 19.77], [-9.93, 1.91, 21.43], [-8.27, 0.96, 23.09], [-9.92, 1.92, 26.3], [-8.27, 0.96, 27.96], [-9.93, 1.92, 29.61], [-9.93, 3.82, 6.62], [-1.65, 4.78, 8.27], [-9.93, 3.82, 9.92], [-1.66, 4.78, 13.21], [-9.93, 3.82, 14.87], [-1.66, 4.78, 16.52], [-9.93, 3.82, 19.77], [-1.66, 4.78, 21.43], [-9.93, 3.82, 23.09], [-1.65, 4.79, 26.3], [-9.92, 3.83, 27.95], [-1.65, 4.79, 29.6], [-1.65, 6.69, 6.62], [-3.31, 7.64, 8.27], [-1.65, 6.69, 9.92], [-3.31, 7.64, 13.21], [-1.66, 6.69, 14.87], [-3.31, 7.64, 16.52], [-1.66, 6.69, 19.77], [-3.31, 7.64, 21.43], [-1.66, 6.69, 23.09], [-3.31, 7.65, 26.3], [-1.65, 6.7, 27.95], [-3.31, 7.65, 29.6], [-2.28, 4.59, 44.58], [-3.77, 7.16, 44.21], [-5.12, 7.77, 41.54], [-3.61, 5.18, 41.44], [-4.6, 5.56, 38.63], [-1.78, 6.42, 38.63], [-2.75, 6.82, 35.69], [-5.55, 5.89, 35.8], [-6.75, 6.59, 32.77], [-3.92, 7.46, 32.89], [-7.91, 2.87, 44.58], [-9.4, 5.44, 44.21], [-10.74, 6.06, 41.54], [-9.23, 3.46, 41.44], [-10.22, 3.84, 38.63], [-7.41, 4.7, 38.63], [-8.36, 5.03, 35.74], [-1.29, 4.24, 35.84], [-2.44, 4.9, 32.76], [-9.57, 5.8, 33.03], [-3.61, 1.15, 44.58], [-5.09, 3.72, 44.21], [-6.44, 4.34, 41.54], [-4.93, 1.74, 41.44], [-5.92, 2.12, 38.63], [-3.11, 2.98, 38.63], [-4.07, 3.33, 35.66], [-6.87, 2.44, 35.8], [-8.07, 3.21, 32.77], [-5.24, 4.01, 32.83], [-10.89, 8.03, 44.58], [-0.79, 2.0, 44.21], [-2.14, 2.62, 41.54], [-0.63, 0.02, 41.44], [-1.62, 0.4, 38.63], [-8.73, 1.26, 38.63], [-9.7, 1.65, 35.72], [-2.59, 0.78, 35.82], [-3.76, 1.41, 32.76], [-0.95, 2.35, 32.98], [-6.59, 6.31, 44.58], [-6.42, 0.28, 44.21], [-7.76, 0.9, 41.54], [-7.91, 6.9, 41.44], [-8.9, 7.28, 38.63], [-6.09, 8.14, 38.63], [-7.03, 8.45, 35.71], [-9.87, 7.65, 35.82], [-11.05, 8.38, 32.76], [-6.57, 0.61, 32.95]], "relaxed_positions_A": [[-4.96, 0.96, 6.62], [-6.62, 1.91, 8.27], [-4.96, 0.95, 9.92], [-6.62, 1.91, 13.21], [-4.96, 0.96, 14.87], [-6.62, 1.91, 16.52], [-4.96, 0.96, 19.77], [-6.62, 1.91, 21.43], [-4.96, 0.96, 23.09], [-6.61, 1.92, 26.31], [-4.96, 0.96, 27.96], [-6.61, 1.92, 29.63], [-6.62, 3.82, 6.62], [-8.27, 4.78, 8.27], [-6.62, 3.82, 9.92], [-8.27, 4.78, 13.21], [-6.62, 3.82, 14.87], [-8.27, 4.78, 16.52], [-6.62, 3.82, 19.77], [-8.27, 4.78, 21.43], [-6.62, 3.82, 23.09], [-8.26, 4.78, 26.31], [-6.61, 3.83, 27.97], [-8.26, 4.79, 29.63], [-8.27, 6.69, 6.62], [-9.93, 7.64, 8.27], [-8.27, 6.69, 9.92], [-9.93, 7.64, 13.21], [-8.27, 6.69, 14.87], [-9.93, 7.64, 16.52], [-8.27, 6.69, 19.77], [-9.93, 7.64, 21.43], [-8.27, 6.69, 23.09], [-9.92, 7.65, 26.31], [-8.26, 6.69, 27.97], [-9.92, 7.65, 29.63], [-1.65, 0.96, 6.62], [-3.31, 1.91, 8.27], [-1.65, 0.95, 9.92], [-3.31, 1.91, 13.21], [-1.66, 0.96, 14.87], [-3.31, 1.91, 16.52], [-1.66, 0.96, 19.77], [-3.31, 1.91, 21.43], [-1.66, 0.96, 23.09], [-3.3, 1.92, 26.31], [-1.64, 0.96, 27.97], [-3.3, 1.92, 29.62], [-3.31, 3.82, 6.62], [-4.96, 4.78, 8.27], [-3.31, 3.82, 9.92], [-4.96, 4.78, 13.21], [-3.31, 3.82, 14.87], [-4.96, 4.78, 16.52], [-3.31, 3.82, 19.77], [-4.96, 4.78, 21.43], [-3.31, 3.82, 23.09], [-4.96, 4.79, 26.31], [-3.3, 3.83, 27.96], [-4.96, 4.78, 29.62], [-4.96, 6.69, 6.62], [-6.62, 7.64, 8.27], [-4.96, 6.69, 9.92], [-6.62, 7.64, 13.21], [-4.96, 6.69, 14.87], [-6.62, 7.64, 16.52], [-4.96, 6.69, 19.77], [-6.62, 7.64, 21.43], [-4.96, 6.69, 23.09], [-6.61, 7.65, 26.31], [-4.96, 6.7, 27.97], [-6.61, 7.66, 29.62], [-8.27, 0.96, 6.62], [-9.93, 1.91, 8.27], [-8.27, 0.95, 9.92], [-9.93, 1.91, 13.21], [-8.27, 0.96, 14.87], [-9.93, 1.91, 16.52], [-8.27, 0.96, 19.77], [-9.93, 1.91, 21.43], [-8.27, 0.96, 23.09], [-9.92, 1.92, 26.31], [-8.26, 0.96, 27.97], [-9.92, 1.92, 29.63], [-9.93, 3.82, 6.62], [-1.65, 4.78, 8.27], [-9.93, 3.82, 9.92], [-1.66, 4.78, 13.21], [-9.93, 3.82, 14.87], [-1.66, 4.78, 16.52], [-9.93, 3.82, 19.77], [-1.66, 4.78, 21.43], [-9.93, 3.82, 23.09], [-1.64, 4.79, 26.31], [-9.92, 3.83, 27.97], [-1.64, 4.78, 29.62], [-1.65, 6.69, 6.62], [-3.31, 7.64, 8.27], [-1.65, 6.69, 9.92], [-3.31, 7.64, 13.21], [-1.66, 6.69, 14.87], [-3.31, 7.64, 16.52], [-1.66, 6.69, 19.77], [-3.31, 7.64, 21.43], [-1.66, 6.69, 23.09], [-3.3, 7.65, 26.31], [-1.65, 6.7, 27.97], [-3.3, 7.65, 29.62], [-2.44, 4.47, 44.51], [-3.93, 7.04, 44.14], [-5.27, 7.65, 41.47], [-3.76, 5.06, 41.37], [-4.76, 5.44, 38.56], [-1.94, 6.3, 38.56], [-2.81, 6.85, 35.71], [-5.63, 5.98, 35.74], [-6.68, 6.5, 32.8], [-3.86, 7.42, 32.96], [-8.07, 2.75, 44.51], [-9.56, 5.32, 44.14], [-10.9, 5.93, 41.47], [-9.39, 3.34, 41.37], [-10.38, 3.72, 38.56], [-7.57, 4.58, 38.56], [-8.44, 5.11, 35.73], [-1.34, 4.29, 35.75], [-2.39, 4.87, 32.81], [-9.5, 5.74, 33.02], [-3.77, 1.03, 44.51], [-5.25, 3.6, 44.14], [-6.6, 4.21, 41.47], [-5.09, 1.62, 41.37], [-6.08, 2.0, 38.56], [-3.27, 2.86, 38.56], [-4.13, 3.4, 35.7], [-6.96, 2.54, 35.74], [-8.0, 3.13, 32.8], [-5.16, 3.94, 32.94], [-11.05, 7.91, 44.51], [-0.95, 1.88, 44.14], [-2.3, 2.49, 41.47], [-0.78, -0.1, 41.37], [-1.78, 0.28, 38.56], [-8.89, 1.14, 38.56], [-9.76, 1.69, 35.72], [-2.66, 0.84, 35.74], [-3.7, 1.36, 32.81], [-0.89, 2.32, 33.0], [-6.75, 6.19, 44.51], [-6.58, 0.16, 44.14], [-7.92, 0.77, 41.47], [-8.07, 6.78, 41.37], [-9.06, 7.16, 38.56], [-6.25, 8.02, 38.56], [-7.11, 8.54, 35.72], [-9.94, 7.72, 35.75], [-11.0, 8.33, 32.8], [-6.5, 0.52, 32.98]], "largest_force_eV_per_A": 0.021}, "run_times": ["structure search with the learned potential PET-MAD and D3 (158 atoms): 130 s on 16 vCPUs (Intel Xeon).", "r²SCAN+rVV10 potentials and edges of a bulk crystal in our DFT code (6 atoms): 5 s on 16 vCPUs (AMD EPYC).", "HSE06 band edges of a bulk crystal in our DFT code (6 atoms): 9 s on 16 vCPUs (AMD EPYC).", "r²SCAN+rVV10 relaxation of a slab in our DFT code, 3 runs (50 to 158 atoms): 91 to 607 s each on 16 vCPUs (AMD EPYC).", "r²SCAN+rVV10 single point of a slab in our DFT code (158 atoms): 318 s on 60 vCPUs (AMD EPYC).", "r²SCAN+rVV10 single point of a slab in our DFT code, 2 runs (50 to 108 atoms): 48 to 154 s each on 16 vCPUs (AMD EPYC)."]}